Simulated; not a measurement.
{"series": "Thermal ALD from Ti(CH3)Cl3 and Si2H6", "what_changes": "the film or its face", "about": "These values are gathered from the members' own records, and the series may have further members that aren't given here. A pair of members is compared in the methods that have both. The methods disagree on it if two put it in opposite orders, each by more than any stated margin, and it's otherwise too close to tell if one is within that margin. Signs are counted likewise. A percentage is null where the mean size is within the margin. Agreement between methods doesn't show that they're right.", "quantities": [{"quantity": "the lowest temperature at which the precursor by itself goes on depositing its metal, or a carbide, nitride, oxide or phosphide of it, in K", "methods_and_checks": ["Our own mean-field simulations of thermal ALD on one face of the film, every 25 °C from 50 to 650 °C, with rate constants from plane-wave DFT: rev-vdW-DF2's structures and vibrations, and each functional's single points. Doses are 10 Pa of the precursor for 2 s and 100 Pa of each co-reactant for 10 s. optB88-vdW is close kin to rev-vdW-DF2, and RPBE has no dispersion, which can give a molecule a false barrier to landing. The model has only the film's own surface and buries free carbon only where a quantity says so, so it can miss the decomposition that ends a real window. It assumes that by-products never return, so that an uphill cycle can run, that a dose of Si or B limits itself, and that just one layer of a compound film can react in a cycle, and mixes freely. It also assumes that H and a co-reactant's own species don't crowd the precursor's, though in DFT's layers they do. Many windows rest on that, so a note gives rev-vdW-DF2's value with shared crowding where it differs. Each cycle has its own list of steps, whose choice can change a carbon-bearing precursor's growth hundreds of times, and decide whether there is any. A full layer can jam, since a step's products need their whole size in it, which can give a false lack of growth. Growth can be very sensitive to those sizes: making one residue 7% smaller cut one cycle's a hundredfold, and giving fragments that differ only in H their own sizes, in place of one, moved some onsets by over 200 K, in several functionals alike. Growth counts as the film's where it's near its composition, the precursor doesn't go on depositing with its residues, and no one foreign solid stays favoured, with over one atom a nm² of its foreign elements on the face, through all the doses (in unlimited growth, the precursor's) of the last cycle, or of most of the last ones where they swing. One usually is after some dose, so a real film may be impure. Growth doesn't count as self-limited where a longer dose of the precursor, or of a co-reactant with Al or Zn, was found to raise the deposit steeply, to several layers. All four functionals put every checked deposition from a halide, a carbonyl or RuO4 too far uphill, by about half of its enthalpy's mean size, so a lack of growth, or etching, may be false even where they agree. This model missed our pass mark against published processes (70% of each outcome right, and temperatures within 50 K, better than guessing their median and 75% in order). So did an earlier version, whose cases guided its changes. It ran at its own doses, on flat faces, and is fitted to no case, but wasn't built blind to any. Growth counted, self-limited or not, at any temperature that the paper tried, unless one foreign solid stayed favoured. The figures are rev-vdW-DF2's. Its new cases are too few for a pass. Of 6 processes that grew the metal, it grew it in 3, but all of those are just old cases with one more dose. In 6 that grew an oxide or a nitride, it grew no metal, but nothing else either. For 7 precursors, its temperatures of decomposition were a mean 219 K from the published ones (42% of the absolute temperature; +162 K with its sign), or 120 K (23%; +40 K) if their carbon can become graphite, against 85 K for guessing their median. Many of the published ones are only upper bounds, and one is disputed. On the old cases, which are no test of the changes, it grew the metal in 19 of the 24 that did (RPBE in 4, and rev-vdW-DF2 in 2 if every adsorbate crowds every other), and wrongly in 3 of the 11 that didn't. It was off by 78 K (16%; +58 K) in 18 lowest reported temperatures of growth, against 47 K for guessing, and by 267 K (50%; +255 K) in 8 of decomposition, or 126 K (24%; +37 K) with graphite, against 86 K. Temperatures outside 50 to 650 °C count as those ends, and without graphite 9 of the 15 precursors didn't decompose below 650 °C. Most of the processes that grew the metal burn the ligands of Ru, Rh or Ir, and none confirms the model's growth from a chloride, or of a silicide or an aluminide. The model also missed our pass mark on published processes for Co, Cu, Ni, Pt, W and four nitrides, with no silicide or aluminide among them. They were listed beforehand, but the model was then changed after runs on closely related cycles, and a few weren't calculated. In rev-vdW-DF2 it grew the metal in 13 of 15 that did (7 if every adsorbate crowds every other, and 4 in RPBE), though two of those were only a Cu precursor's own decomposition. The count stayed at 13 until more of nitrogen's steps were added, which made it 14, but that came after these results had been seen, so the gain is no test. It grew the metal in just 2 of 12 more that had been set aside as poorer tests. It grew a conducting nitride in 2 of 10 that did, and only from 450 °C. Of 28 that gave an oxide, another nitride or nothing, it wrongly grew the conductor in 11 (4 with that crowding), and nothing in 14. With O₂ or O₃ as the only co-reactant, all 12 processes of Co, Cu, Ni and W really gave oxides, but it gave the metal in 7. It was off by a mean 122 K (23% of the absolute temperature; +89 K with its sign) in 11 lowest reported temperatures of growth, most of all on the nitrides, against 79 K for guessing their median. In 11 temperatures of decomposition, many only bounds and none on Cu or Ni, it was off by 264 K (51%; +264 K), or 135 K (26%; +84 K) with graphite, against 66 K. Those figures count as 650 °C the 2 that didn't grow below that, and the 7 that didn't decompose (1 with graphite)."], "members": [{"member": "C49-TiSi₂(021)", "note": "No temperature can be given in rev-vdW-DF2, r²SCAN+rVV10, optB88-vdW and RPBE. With shared crowding, 598 K. The precursor's carbon has no sink in the model's main runs, so any that stays shuts the face, and limits the growth by assumption. A lack of deposition by the precursor alone, or a window's upper end, is therefore no sign that it's stable. In the other limit, if its carbon can also become graphite with no barrier, which may be too easy, the precursor alone first goes on depositing at 200 °C in rev-vdW-DF2. Only bare C atoms and chains become graphite, so any other fragments can jam the face, and delay that by over 100 K. In optB88-vdW the equations couldn't be integrated at some temperatures up to 400 °C, which count as giving no growth. Near or below the simulated amounts of CHC*, DFT's layers rebuild the face or react, so their saturation is unsure, and a real face may go on reacting."}, {"member": "C54-TiSi₂(111)", "note": "No temperature can be given in rev-vdW-DF2, r²SCAN+rVV10, optB88-vdW and RPBE. The precursor's carbon has no sink in the model's main runs, so any that stays shuts the face, and limits the growth by assumption. A lack of deposition by the precursor alone, or a window's upper end, is therefore no sign that it's stable. In the other limit, if its carbon can also become graphite with no barrier, which may be too easy, the precursor alone first goes on depositing at 200 °C in rev-vdW-DF2. Only bare C atoms and chains become graphite, so any other fragments can jam the face, and delay that by over 100 K. Near or below the simulated amounts of C*, DFT's layers rebuild the face or react, so their saturation is unsure, and a real face may go on reacting."}, {"member": "C54-TiSi₂(131)", "note": "No temperature can be given in rev-vdW-DF2 and r²SCAN+rVV10. With shared crowding, 523 K. Any metal from the precursor by itself grows at this compound face's rates, though it would soon cover the face, so such growth may be false. The precursor's carbon has no sink in the model's main runs, so any that stays shuts the face, and limits the growth by assumption. A lack of deposition by the precursor alone, or a window's upper end, is therefore no sign that it's stable. In the other limit, if its carbon can also become graphite with no barrier, which may be too easy, the precursor alone first goes on depositing at 275 °C in rev-vdW-DF2. Only bare C atoms and chains become graphite, so any other fragments can jam the face, and delay that by over 100 K. TiCl3 leaves as fast as its vapour pressure in the model allows at 200 to 225 °C in r²SCAN+rVV10; 225 to 250 °C in optB88-vdW. That rate is an upper bound, and the pressure can be several powers of ten off, so any etching, onset or end of growth there is unsure.", "optB88-vdW": 573.0, "RPBE": 598.0}, {"member": "Ti₅Si₃(0001)", "note": "With shared crowding, 548 K. Any metal from the precursor by itself grows at this compound face's rates, though it would soon cover the face, so such growth may be false. The precursor's carbon has no sink in the model's main runs, so any that stays shuts the face, and limits the growth by assumption. A lack of deposition by the precursor alone, or a window's upper end, is therefore no sign that it's stable. In the other limit, if its carbon can also become graphite with no barrier, which may be too easy, the precursor alone first goes on depositing at 425 °C in rev-vdW-DF2. Only bare C atoms and chains become graphite, so any other fragments can jam the face, and delay that by over 100 K. TiCl3 leaves as fast as its vapour pressure in the model allows at 200 °C in r²SCAN+rVV10. That rate is an upper bound, and the pressure can be several powers of ten off, so any etching, onset or end of growth there is unsure. Near or below the simulated amounts of C*, DFT's layers rebuild the face or react, so their saturation is unsure, and a real face may go on reacting.", "rev-vdW-DF2": 798.0, "r²SCAN+rVV10": 773.0, "optB88-vdW": 648.0, "RPBE": 598.0}], "agreement": {"margin": 25.0, "all methods but RPBE": {"on_each_member's_sign": {"agree": 1, "disagree": 0}, "on_each_pair's_order": {"agree": 0, "disagree": 0}}, "all methods": {"on_each_member's_sign": {"agree": 2, "disagree": 0}, "on_each_pair's_order": {"agree": 0, "disagree": 0, "too_close_to_tell": 1}}, "RPBE against optB88-vdW": {"on_each_member's_sign": {"agree": 2, "disagree": 0}, "on_each_pair's_order": {"agree": 0, "disagree": 0, "too_close_to_tell": 1}, "mean_difference": -12.5, "mean_absolute_difference_as_percent_of_the_mean_size": 6.1, "mean_absolute_difference_in_changes_between_members_as_percent_of_their_mean_size": 100.0}}}, {"quantity": "the lowest temperature at which one dose of the precursor by itself leaves a C atom a nm² in broken ligands, in K", "methods_and_checks": ["Our own mean-field simulations of thermal ALD on one face of the film, every 25 °C from 50 to 650 °C, with rate constants from plane-wave DFT: rev-vdW-DF2's structures and vibrations, and each functional's single points. Doses are 10 Pa of the precursor for 2 s and 100 Pa of each co-reactant for 10 s. optB88-vdW is close kin to rev-vdW-DF2, and RPBE has no dispersion, which can give a molecule a false barrier to landing. The model has only the film's own surface and buries free carbon only where a quantity says so, so it can miss the decomposition that ends a real window. It assumes that by-products never return, so that an uphill cycle can run, that a dose of Si or B limits itself, and that just one layer of a compound film can react in a cycle, and mixes freely. It also assumes that H and a co-reactant's own species don't crowd the precursor's, though in DFT's layers they do. Many windows rest on that, so a note gives rev-vdW-DF2's value with shared crowding where it differs. Each cycle has its own list of steps, whose choice can change a carbon-bearing precursor's growth hundreds of times, and decide whether there is any. A full layer can jam, since a step's products need their whole size in it, which can give a false lack of growth. Growth can be very sensitive to those sizes: making one residue 7% smaller cut one cycle's a hundredfold, and giving fragments that differ only in H their own sizes, in place of one, moved some onsets by over 200 K, in several functionals alike. Growth counts as the film's where it's near its composition, the precursor doesn't go on depositing with its residues, and no one foreign solid stays favoured, with over one atom a nm² of its foreign elements on the face, through all the doses (in unlimited growth, the precursor's) of the last cycle, or of most of the last ones where they swing. One usually is after some dose, so a real film may be impure. Growth doesn't count as self-limited where a longer dose of the precursor, or of a co-reactant with Al or Zn, was found to raise the deposit steeply, to several layers. All four functionals put every checked deposition from a halide, a carbonyl or RuO4 too far uphill, by about half of its enthalpy's mean size, so a lack of growth, or etching, may be false even where they agree. This model missed our pass mark against published processes (70% of each outcome right, and temperatures within 50 K, better than guessing their median and 75% in order). So did an earlier version, whose cases guided its changes. It ran at its own doses, on flat faces, and is fitted to no case, but wasn't built blind to any. Growth counted, self-limited or not, at any temperature that the paper tried, unless one foreign solid stayed favoured. The figures are rev-vdW-DF2's. Its new cases are too few for a pass. Of 6 processes that grew the metal, it grew it in 3, but all of those are just old cases with one more dose. In 6 that grew an oxide or a nitride, it grew no metal, but nothing else either. For 7 precursors, its temperatures of decomposition were a mean 219 K from the published ones (42% of the absolute temperature; +162 K with its sign), or 120 K (23%; +40 K) if their carbon can become graphite, against 85 K for guessing their median. Many of the published ones are only upper bounds, and one is disputed. On the old cases, which are no test of the changes, it grew the metal in 19 of the 24 that did (RPBE in 4, and rev-vdW-DF2 in 2 if every adsorbate crowds every other), and wrongly in 3 of the 11 that didn't. It was off by 78 K (16%; +58 K) in 18 lowest reported temperatures of growth, against 47 K for guessing, and by 267 K (50%; +255 K) in 8 of decomposition, or 126 K (24%; +37 K) with graphite, against 86 K. Temperatures outside 50 to 650 °C count as those ends, and without graphite 9 of the 15 precursors didn't decompose below 650 °C. Most of the processes that grew the metal burn the ligands of Ru, Rh or Ir, and none confirms the model's growth from a chloride, or of a silicide or an aluminide. The model also missed our pass mark on published processes for Co, Cu, Ni, Pt, W and four nitrides, with no silicide or aluminide among them. They were listed beforehand, but the model was then changed after runs on closely related cycles, and a few weren't calculated. In rev-vdW-DF2 it grew the metal in 13 of 15 that did (7 if every adsorbate crowds every other, and 4 in RPBE), though two of those were only a Cu precursor's own decomposition. The count stayed at 13 until more of nitrogen's steps were added, which made it 14, but that came after these results had been seen, so the gain is no test. It grew the metal in just 2 of 12 more that had been set aside as poorer tests. It grew a conducting nitride in 2 of 10 that did, and only from 450 °C. Of 28 that gave an oxide, another nitride or nothing, it wrongly grew the conductor in 11 (4 with that crowding), and nothing in 14. With O₂ or O₃ as the only co-reactant, all 12 processes of Co, Cu, Ni and W really gave oxides, but it gave the metal in 7. It was off by a mean 122 K (23% of the absolute temperature; +89 K with its sign) in 11 lowest reported temperatures of growth, most of all on the nitrides, against 79 K for guessing their median. In 11 temperatures of decomposition, many only bounds and none on Cu or Ni, it was off by 264 K (51%; +264 K), or 135 K (26%; +84 K) with graphite, against 66 K. Those figures count as 650 °C the 2 that didn't grow below that, and the 7 that didn't decompose (1 with graphite)."], "members": [{"member": "C49-TiSi₂(021)", "note": "None up to 923 K in RPBE. Perhaps lower in rev-vdW-DF2, r²SCAN+rVV10 and optB88-vdW. With shared crowding, 473 K. The precursor's carbon has no sink in the model's main runs, so any that stays shuts the face, and limits the growth by assumption. A lack of deposition by the precursor alone, or a window's upper end, is therefore no sign that it's stable. In the other limit, if its carbon can also become graphite with no barrier, which may be too easy, the precursor alone first goes on depositing at 200 °C in rev-vdW-DF2. Only bare C atoms and chains become graphite, so any other fragments can jam the face, and delay that by over 100 K. In optB88-vdW the equations couldn't be integrated at some temperatures up to 400 °C, which count as giving no growth. Near or below the simulated amounts of CHC*, DFT's layers rebuild the face or react, so their saturation is unsure, and a real face may go on reacting.", "rev-vdW-DF2": 323.0, "r²SCAN+rVV10": 323.0, "optB88-vdW": 323.0}, {"member": "C54-TiSi₂(111)", "note": "None up to 923 K in RPBE. Perhaps lower in rev-vdW-DF2, r²SCAN+rVV10 and optB88-vdW. The precursor's carbon has no sink in the model's main runs, so any that stays shuts the face, and limits the growth by assumption. A lack of deposition by the precursor alone, or a window's upper end, is therefore no sign that it's stable. In the other limit, if its carbon can also become graphite with no barrier, which may be too easy, the precursor alone first goes on depositing at 200 °C in rev-vdW-DF2. Only bare C atoms and chains become graphite, so any other fragments can jam the face, and delay that by over 100 K. Near or below the simulated amounts of C*, DFT's layers rebuild the face or react, so their saturation is unsure, and a real face may go on reacting.", "rev-vdW-DF2": 323.0, "r²SCAN+rVV10": 323.0, "optB88-vdW": 323.0}, {"member": "C54-TiSi₂(131)", "note": "Perhaps lower in rev-vdW-DF2, r²SCAN+rVV10, optB88-vdW and RPBE. Any metal from the precursor by itself grows at this compound face's rates, though it would soon cover the face, so such growth may be false. The precursor's carbon has no sink in the model's main runs, so any that stays shuts the face, and limits the growth by assumption. A lack of deposition by the precursor alone, or a window's upper end, is therefore no sign that it's stable. In the other limit, if its carbon can also become graphite with no barrier, which may be too easy, the precursor alone first goes on depositing at 275 °C in rev-vdW-DF2. Only bare C atoms and chains become graphite, so any other fragments can jam the face, and delay that by over 100 K. TiCl3 leaves as fast as its vapour pressure in the model allows at 200 to 225 °C in r²SCAN+rVV10; 225 to 250 °C in optB88-vdW. That rate is an upper bound, and the pressure can be several powers of ten off, so any etching, onset or end of growth there is unsure.", "rev-vdW-DF2": 323.0, "r²SCAN+rVV10": 323.0, "optB88-vdW": 323.0, "RPBE": 323.0}, {"member": "Ti₅Si₃(0001)", "note": "Perhaps lower in rev-vdW-DF2, r²SCAN+rVV10, optB88-vdW and RPBE. Any metal from the precursor by itself grows at this compound face's rates, though it would soon cover the face, so such growth may be false. The precursor's carbon has no sink in the model's main runs, so any that stays shuts the face, and limits the growth by assumption. A lack of deposition by the precursor alone, or a window's upper end, is therefore no sign that it's stable. In the other limit, if its carbon can also become graphite with no barrier, which may be too easy, the precursor alone first goes on depositing at 425 °C in rev-vdW-DF2. Only bare C atoms and chains become graphite, so any other fragments can jam the face, and delay that by over 100 K. TiCl3 leaves as fast as its vapour pressure in the model allows at 200 °C in r²SCAN+rVV10. That rate is an upper bound, and the pressure can be several powers of ten off, so any etching, onset or end of growth there is unsure. Near or below the simulated amounts of C*, DFT's layers rebuild the face or react, so their saturation is unsure, and a real face may go on reacting.", "rev-vdW-DF2": 323.0, "r²SCAN+rVV10": 323.0, "optB88-vdW": 323.0, "RPBE": 323.0}], "agreement": {"margin": 25.0, "all methods but RPBE": {"on_each_member's_sign": {"agree": 4, "disagree": 0}, "on_each_pair's_order": {"agree": 0, "disagree": 0, "too_close_to_tell": 6}}, "all methods": {"on_each_member's_sign": {"agree": 4, "disagree": 0}, "on_each_pair's_order": {"agree": 0, "disagree": 0, "too_close_to_tell": 6}}, "r²SCAN+rVV10 against rev-vdW-DF2": {"on_each_member's_sign": {"agree": 4, "disagree": 0}, "on_each_pair's_order": {"agree": 0, "disagree": 0, "too_close_to_tell": 6}, "mean_difference": 0.0, "mean_absolute_difference_as_percent_of_the_mean_size": 0.0, "mean_absolute_difference_in_changes_between_members_as_percent_of_their_mean_size": null}, "optB88-vdW against rev-vdW-DF2": {"on_each_member's_sign": {"agree": 4, "disagree": 0}, "on_each_pair's_order": {"agree": 0, "disagree": 0, "too_close_to_tell": 6}, "mean_difference": 0.0, "mean_absolute_difference_as_percent_of_the_mean_size": 0.0, "mean_absolute_difference_in_changes_between_members_as_percent_of_their_mean_size": null}, "RPBE against rev-vdW-DF2": {"on_each_member's_sign": {"agree": 2, "disagree": 0}, "on_each_pair's_order": {"agree": 0, "disagree": 0, "too_close_to_tell": 1}, "mean_difference": 0.0, "mean_absolute_difference_as_percent_of_the_mean_size": 0.0, "mean_absolute_difference_in_changes_between_members_as_percent_of_their_mean_size": null}}}, {"quantity": "the lowest temperature at which the precursor by itself goes on depositing if its carbon can also become graphite with no barrier, in K", "methods_and_checks": ["Our own mean-field simulations of thermal ALD on one face of the film, every 25 °C from 50 to 650 °C, with rate constants from plane-wave DFT: rev-vdW-DF2's structures and vibrations, and each functional's single points. Doses are 10 Pa of the precursor for 2 s and 100 Pa of each co-reactant for 10 s. optB88-vdW is close kin to rev-vdW-DF2, and RPBE has no dispersion, which can give a molecule a false barrier to landing. The model has only the film's own surface and buries free carbon only where a quantity says so, so it can miss the decomposition that ends a real window. It assumes that by-products never return, so that an uphill cycle can run, that a dose of Si or B limits itself, and that just one layer of a compound film can react in a cycle, and mixes freely. It also assumes that H and a co-reactant's own species don't crowd the precursor's, though in DFT's layers they do. Many windows rest on that, so a note gives rev-vdW-DF2's value with shared crowding where it differs. Each cycle has its own list of steps, whose choice can change a carbon-bearing precursor's growth hundreds of times, and decide whether there is any. A full layer can jam, since a step's products need their whole size in it, which can give a false lack of growth. Growth can be very sensitive to those sizes: making one residue 7% smaller cut one cycle's a hundredfold, and giving fragments that differ only in H their own sizes, in place of one, moved some onsets by over 200 K, in several functionals alike. Growth counts as the film's where it's near its composition, the precursor doesn't go on depositing with its residues, and no one foreign solid stays favoured, with over one atom a nm² of its foreign elements on the face, through all the doses (in unlimited growth, the precursor's) of the last cycle, or of most of the last ones where they swing. One usually is after some dose, so a real film may be impure. Growth doesn't count as self-limited where a longer dose of the precursor, or of a co-reactant with Al or Zn, was found to raise the deposit steeply, to several layers. All four functionals put every checked deposition from a halide, a carbonyl or RuO4 too far uphill, by about half of its enthalpy's mean size, so a lack of growth, or etching, may be false even where they agree. This model missed our pass mark against published processes (70% of each outcome right, and temperatures within 50 K, better than guessing their median and 75% in order). So did an earlier version, whose cases guided its changes. It ran at its own doses, on flat faces, and is fitted to no case, but wasn't built blind to any. Growth counted, self-limited or not, at any temperature that the paper tried, unless one foreign solid stayed favoured. The figures are rev-vdW-DF2's. Its new cases are too few for a pass. Of 6 processes that grew the metal, it grew it in 3, but all of those are just old cases with one more dose. In 6 that grew an oxide or a nitride, it grew no metal, but nothing else either. For 7 precursors, its temperatures of decomposition were a mean 219 K from the published ones (42% of the absolute temperature; +162 K with its sign), or 120 K (23%; +40 K) if their carbon can become graphite, against 85 K for guessing their median. Many of the published ones are only upper bounds, and one is disputed. On the old cases, which are no test of the changes, it grew the metal in 19 of the 24 that did (RPBE in 4, and rev-vdW-DF2 in 2 if every adsorbate crowds every other), and wrongly in 3 of the 11 that didn't. It was off by 78 K (16%; +58 K) in 18 lowest reported temperatures of growth, against 47 K for guessing, and by 267 K (50%; +255 K) in 8 of decomposition, or 126 K (24%; +37 K) with graphite, against 86 K. Temperatures outside 50 to 650 °C count as those ends, and without graphite 9 of the 15 precursors didn't decompose below 650 °C. Most of the processes that grew the metal burn the ligands of Ru, Rh or Ir, and none confirms the model's growth from a chloride, or of a silicide or an aluminide. The model also missed our pass mark on published processes for Co, Cu, Ni, Pt, W and four nitrides, with no silicide or aluminide among them. They were listed beforehand, but the model was then changed after runs on closely related cycles, and a few weren't calculated. In rev-vdW-DF2 it grew the metal in 13 of 15 that did (7 if every adsorbate crowds every other, and 4 in RPBE), though two of those were only a Cu precursor's own decomposition. The count stayed at 13 until more of nitrogen's steps were added, which made it 14, but that came after these results had been seen, so the gain is no test. It grew the metal in just 2 of 12 more that had been set aside as poorer tests. It grew a conducting nitride in 2 of 10 that did, and only from 450 °C. Of 28 that gave an oxide, another nitride or nothing, it wrongly grew the conductor in 11 (4 with that crowding), and nothing in 14. With O₂ or O₃ as the only co-reactant, all 12 processes of Co, Cu, Ni and W really gave oxides, but it gave the metal in 7. It was off by a mean 122 K (23% of the absolute temperature; +89 K with its sign) in 11 lowest reported temperatures of growth, most of all on the nitrides, against 79 K for guessing their median. In 11 temperatures of decomposition, many only bounds and none on Cu or Ni, it was off by 264 K (51%; +264 K), or 135 K (26%; +84 K) with graphite, against 66 K. Those figures count as 650 °C the 2 that didn't grow below that, and the 7 that didn't decompose (1 with graphite)."], "members": [{"member": "C49-TiSi₂(021)", "note": "No temperature can be given in RPBE. With shared crowding, 498 K. The precursor's carbon has no sink in the model's main runs, so any that stays shuts the face, and limits the growth by assumption. A lack of deposition by the precursor alone, or a window's upper end, is therefore no sign that it's stable. In the other limit, if its carbon can also become graphite with no barrier, which may be too easy, the precursor alone first goes on depositing at 200 °C in rev-vdW-DF2. Only bare C atoms and chains become graphite, so any other fragments can jam the face, and delay that by over 100 K. In optB88-vdW the equations couldn't be integrated at some temperatures up to 400 °C, which count as giving no growth. Near or below the simulated amounts of CHC*, DFT's layers rebuild the face or react, so their saturation is unsure, and a real face may go on reacting.", "rev-vdW-DF2": 473.0, "r²SCAN+rVV10": 523.0, "optB88-vdW": 473.0}, {"member": "C54-TiSi₂(111)", "note": "No temperature can be given in RPBE. The precursor's carbon has no sink in the model's main runs, so any that stays shuts the face, and limits the growth by assumption. A lack of deposition by the precursor alone, or a window's upper end, is therefore no sign that it's stable. In the other limit, if its carbon can also become graphite with no barrier, which may be too easy, the precursor alone first goes on depositing at 200 °C in rev-vdW-DF2. Only bare C atoms and chains become graphite, so any other fragments can jam the face, and delay that by over 100 K. Near or below the simulated amounts of C*, DFT's layers rebuild the face or react, so their saturation is unsure, and a real face may go on reacting.", "rev-vdW-DF2": 473.0, "r²SCAN+rVV10": 523.0, "optB88-vdW": 473.0}, {"member": "C54-TiSi₂(131)", "note": "With shared crowding, 498 K. Any metal from the precursor by itself grows at this compound face's rates, though it would soon cover the face, so such growth may be false. The precursor's carbon has no sink in the model's main runs, so any that stays shuts the face, and limits the growth by assumption. A lack of deposition by the precursor alone, or a window's upper end, is therefore no sign that it's stable. In the other limit, if its carbon can also become graphite with no barrier, which may be too easy, the precursor alone first goes on depositing at 275 °C in rev-vdW-DF2. Only bare C atoms and chains become graphite, so any other fragments can jam the face, and delay that by over 100 K. TiCl3 leaves as fast as its vapour pressure in the model allows at 200 to 225 °C in r²SCAN+rVV10; 225 to 250 °C in optB88-vdW. That rate is an upper bound, and the pressure can be several powers of ten off, so any etching, onset or end of growth there is unsure.", "rev-vdW-DF2": 548.0, "r²SCAN+rVV10": 548.0, "optB88-vdW": 548.0, "RPBE": 598.0}, {"member": "Ti₅Si₃(0001)", "note": "With shared crowding, 548 K. Any metal from the precursor by itself grows at this compound face's rates, though it would soon cover the face, so such growth may be false. The precursor's carbon has no sink in the model's main runs, so any that stays shuts the face, and limits the growth by assumption. A lack of deposition by the precursor alone, or a window's upper end, is therefore no sign that it's stable. In the other limit, if its carbon can also become graphite with no barrier, which may be too easy, the precursor alone first goes on depositing at 425 °C in rev-vdW-DF2. Only bare C atoms and chains become graphite, so any other fragments can jam the face, and delay that by over 100 K. TiCl3 leaves as fast as its vapour pressure in the model allows at 200 °C in r²SCAN+rVV10. That rate is an upper bound, and the pressure can be several powers of ten off, so any etching, onset or end of growth there is unsure. Near or below the simulated amounts of C*, DFT's layers rebuild the face or react, so their saturation is unsure, and a real face may go on reacting.", "rev-vdW-DF2": 698.0, "r²SCAN+rVV10": 723.0, "optB88-vdW": 648.0, "RPBE": 598.0}], "agreement": {"margin": 25.0, "all methods but RPBE": {"on_each_member's_sign": {"agree": 4, "disagree": 0}, "on_each_pair's_order": {"agree": 3, "disagree": 0, "too_close_to_tell": 3}}, "all methods": {"on_each_member's_sign": {"agree": 4, "disagree": 0}, "on_each_pair's_order": {"agree": 2, "disagree": 0, "too_close_to_tell": 4}}, "r²SCAN+rVV10 against rev-vdW-DF2": {"on_each_member's_sign": {"agree": 4, "disagree": 0}, "on_each_pair's_order": {"agree": 3, "disagree": 0, "too_close_to_tell": 3}, "mean_difference": 31.2, "mean_absolute_difference_as_percent_of_the_mean_size": 5.7, "mean_absolute_difference_in_changes_between_members_as_percent_of_their_mean_size": 23.3}, "optB88-vdW against rev-vdW-DF2": {"on_each_member's_sign": {"agree": 4, "disagree": 0}, "on_each_pair's_order": {"agree": 5, "disagree": 0, "too_close_to_tell": 1}, "mean_difference": -12.5, "mean_absolute_difference_as_percent_of_the_mean_size": 2.3, "mean_absolute_difference_in_changes_between_members_as_percent_of_their_mean_size": 20.0}, "RPBE against rev-vdW-DF2": {"on_each_member's_sign": {"agree": 2, "disagree": 0}, "on_each_pair's_order": {"agree": 0, "disagree": 0, "too_close_to_tell": 1}, "mean_difference": -25.0, "mean_absolute_difference_as_percent_of_the_mean_size": 12.0, "mean_absolute_difference_in_changes_between_members_as_percent_of_their_mean_size": 100.0}}}, {"quantity": "the width of the film's window of self-limited growth up to 400 °C, in K (25 for each temperature in it)", "methods_and_checks": ["Our own mean-field simulations of thermal ALD on one face of the film, every 25 °C from 50 to 650 °C, with rate constants from plane-wave DFT: rev-vdW-DF2's structures and vibrations, and each functional's single points. Doses are 10 Pa of the precursor for 2 s and 100 Pa of each co-reactant for 10 s. optB88-vdW is close kin to rev-vdW-DF2, and RPBE has no dispersion, which can give a molecule a false barrier to landing. The model has only the film's own surface and buries free carbon only where a quantity says so, so it can miss the decomposition that ends a real window. It assumes that by-products never return, so that an uphill cycle can run, that a dose of Si or B limits itself, and that just one layer of a compound film can react in a cycle, and mixes freely. It also assumes that H and a co-reactant's own species don't crowd the precursor's, though in DFT's layers they do. Many windows rest on that, so a note gives rev-vdW-DF2's value with shared crowding where it differs. Each cycle has its own list of steps, whose choice can change a carbon-bearing precursor's growth hundreds of times, and decide whether there is any. A full layer can jam, since a step's products need their whole size in it, which can give a false lack of growth. Growth can be very sensitive to those sizes: making one residue 7% smaller cut one cycle's a hundredfold, and giving fragments that differ only in H their own sizes, in place of one, moved some onsets by over 200 K, in several functionals alike. Growth counts as the film's where it's near its composition, the precursor doesn't go on depositing with its residues, and no one foreign solid stays favoured, with over one atom a nm² of its foreign elements on the face, through all the doses (in unlimited growth, the precursor's) of the last cycle, or of most of the last ones where they swing. One usually is after some dose, so a real film may be impure. Growth doesn't count as self-limited where a longer dose of the precursor, or of a co-reactant with Al or Zn, was found to raise the deposit steeply, to several layers. All four functionals put every checked deposition from a halide, a carbonyl or RuO4 too far uphill, by about half of its enthalpy's mean size, so a lack of growth, or etching, may be false even where they agree. This model missed our pass mark against published processes (70% of each outcome right, and temperatures within 50 K, better than guessing their median and 75% in order). So did an earlier version, whose cases guided its changes. It ran at its own doses, on flat faces, and is fitted to no case, but wasn't built blind to any. Growth counted, self-limited or not, at any temperature that the paper tried, unless one foreign solid stayed favoured. The figures are rev-vdW-DF2's. Its new cases are too few for a pass. Of 6 processes that grew the metal, it grew it in 3, but all of those are just old cases with one more dose. In 6 that grew an oxide or a nitride, it grew no metal, but nothing else either. For 7 precursors, its temperatures of decomposition were a mean 219 K from the published ones (42% of the absolute temperature; +162 K with its sign), or 120 K (23%; +40 K) if their carbon can become graphite, against 85 K for guessing their median. Many of the published ones are only upper bounds, and one is disputed. On the old cases, which are no test of the changes, it grew the metal in 19 of the 24 that did (RPBE in 4, and rev-vdW-DF2 in 2 if every adsorbate crowds every other), and wrongly in 3 of the 11 that didn't. It was off by 78 K (16%; +58 K) in 18 lowest reported temperatures of growth, against 47 K for guessing, and by 267 K (50%; +255 K) in 8 of decomposition, or 126 K (24%; +37 K) with graphite, against 86 K. Temperatures outside 50 to 650 °C count as those ends, and without graphite 9 of the 15 precursors didn't decompose below 650 °C. Most of the processes that grew the metal burn the ligands of Ru, Rh or Ir, and none confirms the model's growth from a chloride, or of a silicide or an aluminide. The model also missed our pass mark on published processes for Co, Cu, Ni, Pt, W and four nitrides, with no silicide or aluminide among them. They were listed beforehand, but the model was then changed after runs on closely related cycles, and a few weren't calculated. In rev-vdW-DF2 it grew the metal in 13 of 15 that did (7 if every adsorbate crowds every other, and 4 in RPBE), though two of those were only a Cu precursor's own decomposition. The count stayed at 13 until more of nitrogen's steps were added, which made it 14, but that came after these results had been seen, so the gain is no test. It grew the metal in just 2 of 12 more that had been set aside as poorer tests. It grew a conducting nitride in 2 of 10 that did, and only from 450 °C. Of 28 that gave an oxide, another nitride or nothing, it wrongly grew the conductor in 11 (4 with that crowding), and nothing in 14. With O₂ or O₃ as the only co-reactant, all 12 processes of Co, Cu, Ni and W really gave oxides, but it gave the metal in 7. It was off by a mean 122 K (23% of the absolute temperature; +89 K with its sign) in 11 lowest reported temperatures of growth, most of all on the nitrides, against 79 K for guessing their median. In 11 temperatures of decomposition, many only bounds and none on Cu or Ni, it was off by 264 K (51%; +264 K), or 135 K (26%; +84 K) with graphite, against 66 K. Those figures count as 650 °C the 2 that didn't grow below that, and the 7 that didn't decompose (1 with graphite)."], "members": [{"member": "C49-TiSi₂(021)", "note": "The precursor's carbon has no sink in the model's main runs, so any that stays shuts the face, and limits the growth by assumption. A lack of deposition by the precursor alone, or a window's upper end, is therefore no sign that it's stable. In the other limit, if its carbon can also become graphite with no barrier, which may be too easy, the precursor alone first goes on depositing at 200 °C in rev-vdW-DF2. Only bare C atoms and chains become graphite, so any other fragments can jam the face, and delay that by over 100 K. In optB88-vdW the equations couldn't be integrated at some temperatures up to 400 °C, which count as giving no growth. Near or below the simulated amounts of CHC*, DFT's layers rebuild the face or react, so their saturation is unsure, and a real face may go on reacting.", "rev-vdW-DF2": 0.0, "r²SCAN+rVV10": 0.0, "optB88-vdW": 0.0, "RPBE": 0.0}, {"member": "C54-TiSi₂(111)", "note": "The precursor's carbon has no sink in the model's main runs, so any that stays shuts the face, and limits the growth by assumption. A lack of deposition by the precursor alone, or a window's upper end, is therefore no sign that it's stable. In the other limit, if its carbon can also become graphite with no barrier, which may be too easy, the precursor alone first goes on depositing at 200 °C in rev-vdW-DF2. Only bare C atoms and chains become graphite, so any other fragments can jam the face, and delay that by over 100 K. Near or below the simulated amounts of C* and Si*, DFT's layers rebuild the face or react, so their saturation is unsure, and a real face may go on reacting.", "rev-vdW-DF2": 0.0, "r²SCAN+rVV10": 0.0, "optB88-vdW": 0.0, "RPBE": 0.0}, {"member": "C54-TiSi₂(131)", "note": "Any metal from the precursor by itself grows at this compound face's rates, though it would soon cover the face, so such growth may be false. The precursor's carbon has no sink in the model's main runs, so any that stays shuts the face, and limits the growth by assumption. A lack of deposition by the precursor alone, or a window's upper end, is therefore no sign that it's stable. In the other limit, if its carbon can also become graphite with no barrier, which may be too easy, the precursor alone first goes on depositing at 275 °C in rev-vdW-DF2. Only bare C atoms and chains become graphite, so any other fragments can jam the face, and delay that by over 100 K. TiCl3 leaves as fast as its vapour pressure in the model allows at 175 °C in rev-vdW-DF2; 200 to 225 °C in r²SCAN+rVV10; 225 to 250 °C in optB88-vdW. That rate is an upper bound, and the pressure can be several powers of ten off, so any etching, onset or end of growth there is unsure. Near or below the simulated amounts of Si*, DFT's layers rebuild the face or react, so their saturation is unsure, and a real face may go on reacting.", "rev-vdW-DF2": 0.0, "r²SCAN+rVV10": 0.0, "optB88-vdW": 0.0, "RPBE": 0.0}, {"member": "Ti₅Si₃(0001)", "note": "Any metal from the precursor by itself grows at this compound face's rates, though it would soon cover the face, so such growth may be false. The precursor's carbon has no sink in the model's main runs, so any that stays shuts the face, and limits the growth by assumption. A lack of deposition by the precursor alone, or a window's upper end, is therefore no sign that it's stable. In the other limit, if its carbon can also become graphite with no barrier, which may be too easy, the precursor alone first goes on depositing at 425 °C in rev-vdW-DF2. Only bare C atoms and chains become graphite, so any other fragments can jam the face, and delay that by over 100 K. TiCl3 leaves as fast as its vapour pressure in the model allows at 200 °C in r²SCAN+rVV10. That rate is an upper bound, and the pressure can be several powers of ten off, so any etching, onset or end of growth there is unsure. Near or below the simulated amounts of C*, DFT's layers rebuild the face or react, so their saturation is unsure, and a real face may go on reacting.", "rev-vdW-DF2": 0.0, "r²SCAN+rVV10": 0.0, "optB88-vdW": 0.0, "RPBE": 0.0}], "agreement": {"margin": 25.0, "all methods but RPBE": {"on_each_member's_sign": {"agree": 0, "disagree": 0, "too_close_to_tell": 4}, "on_each_pair's_order": {"agree": 0, "disagree": 0, "too_close_to_tell": 6}}, "all methods": {"on_each_member's_sign": {"agree": 0, "disagree": 0, "too_close_to_tell": 4}, "on_each_pair's_order": {"agree": 0, "disagree": 0, "too_close_to_tell": 6}}, "r²SCAN+rVV10 against rev-vdW-DF2": {"on_each_member's_sign": {"agree": 0, "disagree": 0, "too_close_to_tell": 4}, "on_each_pair's_order": {"agree": 0, "disagree": 0, "too_close_to_tell": 6}, "mean_difference": 0.0, "mean_absolute_difference_as_percent_of_the_mean_size": null, "mean_absolute_difference_in_changes_between_members_as_percent_of_their_mean_size": null}, "optB88-vdW against rev-vdW-DF2": {"on_each_member's_sign": {"agree": 0, "disagree": 0, "too_close_to_tell": 4}, "on_each_pair's_order": {"agree": 0, "disagree": 0, "too_close_to_tell": 6}, "mean_difference": 0.0, "mean_absolute_difference_as_percent_of_the_mean_size": null, "mean_absolute_difference_in_changes_between_members_as_percent_of_their_mean_size": null}, "RPBE against rev-vdW-DF2": {"on_each_member's_sign": {"agree": 0, "disagree": 0, "too_close_to_tell": 4}, "on_each_pair's_order": {"agree": 0, "disagree": 0, "too_close_to_tell": 6}, "mean_difference": 0.0, "mean_absolute_difference_as_percent_of_the_mean_size": null, "mean_absolute_difference_in_changes_between_members_as_percent_of_their_mean_size": null}}}]}